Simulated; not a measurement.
{"material": "Ia-3 In₂O₃(110) on F-43m BN(110)", "family": "junctions of semiconductors and insulators", "design": {"substrate": "BN F-43m", "film": "In2O3", "fit": 1}, "method": "One abrupt interface between two stoichiometric slabs in vacuum, at 0 K, with the film strained to the substrate. Indices are on the axes of each space group's standard setting. Each crystal was relaxed beforehand in r²SCAN+rVV10 in VASP. The learned potential PET-MAD ranked its faces and endings, and with D3 chose the arrangement, and but for magnetic metals and some other magnets set the film's thinning and inner displacements and each slab's far face, which DFT holds as they are. r²SCAN+rVV10 in our DFT code (PAW, 480 eV, dipole correction) relaxed up to 6 Å on each side of the interface, and the same atoms of each slab alone, for up to three pairs of endings. The values are those of the pair with the highest work of separation less the cost of its two cuts, which is the potential's less what the bare slabs gain in DFT. Band edges are those of the unstrained bulk crystals in HSE06, plus any spin–orbit shift from r²SCAN in VASP, lined up by the atoms' potentials in each slab's middle, and followed to the interface along any field there.", "check_against_measurements": {"summary": "The valence offsets were compared with published measurements on 103 pairs, whatever face was measured, and the conduction offsets on 40, many of them derived from measured gaps. They were 0.91 and 0.93 eV off (root mean square). Half of the valence offsets were within 0.38 eV, but 19 missed by over 1 eV, and the worst by 3.9 eV. Sorted afterwards, those with a face that is said to be made neutral by a partly filled plane, or with a warning of a field, did no better than predicting no change, and those with a gap of over 6 eV were about 1.2 eV off. The work and the dipole are unchecked. About a fifth of the library was added after this comparison: most of its magnets, ordered alloys and semimetals, every crystal of over 24 atoms, and those with Pr, Nd or a noble gas.", "properties": {"valence offset": {"bar": "missed, with a mean error in a change of 0.92 eV, against a bar of 0.35 and 1.76 for predicting no change", "least_change_taken_as_resolved": "0.95 eV"}, "conduction offset": {"bar": "missed, with a mean error in a change of 0.70 eV, against a bar of 0.35 and 1.42 for predicting no change", "least_change_taken_as_resolved": "0.95 eV"}}}, "known_limit": "Our DFT code often warns that a k-mesh, which is shifted off Γ, lacks the crystal's symmetry. For 107 bulk crystals with that warning, the HSE06 gaps were within 0.1 eV of VASP's. Its effect on the slabs is untested.", "warnings": ["Only those faces of In₂O₃ that have small cells were tried, so it may have one of lower energy.", "Nothing tests how far the two crystals would react in time, or whether this interface could be grown. Other faces, endings or oxygen contents can give very different values."], "substrate": {"formula": "BN", "space_group": "F-43m", "lattice_lengths_A": [3.611, 3.611, 3.611], "face": "(110)", "cells_in_the_ending": 1, "outer_planes_before_relaxing": "BN, BN at 1.3 Å, BN at 2.6 Å", "on_the_relaxed_bare_face": "each element's outermost atom lies at a depth of 0.0 Å for N and 0.2 Å for B", "hse06_gap_eV": 5.79, "r2scan_rvv10_gap_without_spin_orbit_coupling_eV": 4.96, "spin_orbit_coupling_included": false, "bare_ionisation_energy_eV": 7.96, "bare_electron_affinity_eV": 2.16}, "film": {"formula": "In2O3", "space_group": "Ia-3", "lattice_lengths_A": [10.15, 10.15, 10.15], "face": "(110)", "cells_in_the_ending": 1, "outer_planes_before_relaxing": "InO₃, In₃O₂ at 0.4 Å, O at 0.6 Å, In₃O₃ at 2.0 Å", "on_the_relaxed_bare_face": "each element's outermost atom lies at a depth of 0.0 Å for O and 0.3 Å for In", "note": "The lattice lengths are the unstrained crystal's, and the bare levels the strained film's.", "hse06_gap_eV": 2.6, "r2scan_rvv10_gap_without_spin_orbit_coupling_eV": 1.61, "spin_orbit_coupling_included": true, "bare_ionisation_energy_eV": 7.15, "bare_electron_affinity_eV": 4.55}, "fit": "1 cell of In₂O₃(110) on 8 of BN(110), with [1-11] along [1-1-2], in 73.7 Å² and 296 atoms; the film is strained by +0.6% and +0.6% in the plane and −0.5% along its normal", "values": {"valence_offset_eV": -1.34, "conduction_offset_eV": -4.53, "work_of_separation_J_per_m2": 2.13, "shortest_distance_across_A": 1.48, "interface_dipole_eV": -2.15, "alignment": "staggered (type II), with the lower conduction edge in In₂O₃ and the higher valence edge in BN"}, "standard_errors": {}, "definitions": {"valence_offset_eV": "The film's valence edge less the substrate's.", "conduction_offset_eV": "The film's conduction edge less the substrate's.", "work_of_separation_J_per_m2": "The energy to part the interface into two relaxed slabs, with the film still strained.", "shortest_distance_across_A": "The shortest distance between an atom of the substrate and one of the film.", "interface_dipole_eV": "How far joining raises the film's levels against the substrate's, from where a common vacuum level puts them."}, "search": ["the learned potential PET-MAD, with D3's dispersion, relaxed 32 placings of 2 pairs of endings, and has a work of separation of 2.21 J/m² for this one", "BN ends, before relaxing and in one cell of its face, in BN, BN at 1.3 Å, BN at 2.6 Å", "In₂O₃ ends, before relaxing and in one cell of its face, in InO₃, In₃O₂ at 0.4 Å, O at 0.6 Å, In₃O₃ at 2.0 Å"], "other_endings": ["in the same DFT with In₂O₃ ending in In₃O₃, InO₃ at 0.4 Å, InO₃ at 1.8 Å, In₃O₂ at 2.1 Å, which ranks 0.10 J/m² behind: valence offset −1.73 eV, conduction offset −4.92 eV, dipole −2.57 eV and work of separation 2.03 J/m², with a bare ionisation energy of 7.11 eV for In₂O₃ and O–B nearest across (its joined cell's furthest atom, of In, moved 0.41 Å; less sure, for a field in a slab and charge in r²SCAN's own bands)"], "bonding": "shortest distance across 1.48 Å (O–B, the film's atom first); contacts within 1.17 times their covalent radii and 0.7 Å of both atoms' shortest: O–B 5.4 per nm² at 1.48–1.62 Å, In–N 5.4 per nm² at 2.09–2.14 Å", "structure": {"cell_A": [[5.106, 7.221, 0.0], [-5.106, 7.221, 0.0], [0.0, 0.0, 48.0]], "symbols": "B N B N B N B N B N B N B N B N B N B N B N B N B N B N B N B N B N B N B N B N B N B N B N B N B N B N B N B N B N B N B N B N B N B N B N B N B N B N B N B N B N B N B N B N B N B N B N B N B N B N B N B N B N B N B N B N B N B N B N B N B N B N B N B N B N B N B N B N B N B N B N B N B N B N B N B N B N B N B N B N B N B N B N B N B N B N B N B N In O O O In In O O O In O O In O In In O In O O In O O O In In O O O In O O In O In In O In O O In O O O In In O O O In O O In O In In O In O O In O O O In In O O O In O O In O In In O In O O In O O O In In O O O In O O In O In In O In O O In O O O In In O O O In O O In O In In O In O O", "substrate_atoms": 176, "positions_from_the_learned_potential_A": [[-2.55, 7.03, 7.08], [-1.28, 6.38, 6.86], [-1.28, 5.41, 8.08], [-2.55, 4.53, 8.1], [2.55, 10.83, 9.43], [-1.28, 6.32, 9.41], [-1.28, 5.42, 10.68], [-2.55, 4.51, 10.68], [-2.55, 7.22, 11.95], [-1.28, 6.32, 11.95], [-1.28, 5.42, 13.23], [-2.55, 4.51, 13.23], [-2.55, 3.61, 14.51], [-1.28, 6.32, 14.51], [-1.28, 5.42, 15.78], [-2.55, 4.51, 15.78], [2.55, 10.81, 17.02], [-1.28, 6.32, 17.05], [-1.27, 5.41, 18.35], [-2.55, 4.52, 18.33], [2.52, 10.62, 19.31], [-1.32, 6.36, 19.55], [-2.55, 10.64, 7.08], [-1.28, 9.99, 6.86], [-1.28, 9.02, 8.08], [-2.55, 8.14, 8.1], [-2.55, 7.22, 9.43], [-1.28, 9.93, 9.41], [-1.28, 9.03, 10.68], [-2.55, 8.12, 10.68], [-2.55, 10.83, 11.95], [-1.28, 9.93, 11.95], [-1.28, 9.03, 13.23], [-2.55, 8.12, 13.23], [-2.55, 7.22, 14.51], [-1.28, 9.93, 14.51], [-1.28, 9.03, 15.78], [-2.55, 8.12, 15.78], [-2.56, 7.22, 17.04], [-1.27, 9.92, 17.05], [-1.25, 9.02, 18.35], [-2.56, 8.15, 18.35], [-2.58, 7.07, 19.38], [-1.3, 9.96, 19.55], [-0.0, 3.42, 7.08], [1.28, 2.76, 6.86], [-3.83, 9.02, 8.08], [-0.0, 0.92, 8.1], [0.0, 14.44, 9.43], [1.28, 2.71, 9.41], [-3.83, 9.03, 10.68], [0.0, 0.9, 10.68], [-0.0, 3.61, 11.95], [1.28, 2.71, 11.95], [-3.83, 9.03, 13.23], [0.0, 0.9, 13.23], [5.11, 7.22, 14.51], [1.28, 2.71, 14.51], [1.28, 1.81, 15.78], [-0.0, 0.9, 15.78], [0.0, 14.43, 17.02], [1.28, 2.71, 17.05], [1.26, 1.83, 18.37], [0.0, 0.92, 18.34], [0.03, 14.24, 19.31], [1.26, 2.75, 19.58], [-0.0, 7.03, 7.08], [1.28, 6.38, 6.86], [1.28, 5.41, 8.08], [-0.0, 4.53, 8.1], [0.0, 3.61, 9.43], [1.28, 6.32, 9.41], [1.28, 5.42, 10.68], [0.0, 4.51, 10.68], [-0.0, 7.22, 11.95], [1.28, 6.32, 11.95], [1.28, 5.42, 13.23], [0.0, 4.51, 13.23], [-0.0, 3.61, 14.51], [1.28, 6.32, 14.51], [1.28, 5.42, 15.78], [-0.0, 4.51, 15.78], [0.0, 3.62, 17.07], [1.27, 6.31, 17.05], [1.26, 5.43, 18.39], [-0.01, 4.54, 18.37], [-0.01, 3.6, 19.67], [1.29, 6.32, 19.58], [-0.0, 10.64, 7.08], [1.28, 9.99, 6.86], [1.28, 9.02, 8.08], [-0.0, 8.14, 8.1], [0.0, 7.22, 9.43], [1.28, 9.93, 9.41], [1.28, 9.03, 10.68], [0.0, 8.12, 10.68], [-0.0, 10.83, 11.95], [1.28, 9.93, 11.95], [1.28, 9.03, 13.23], [-0.0, 8.12, 13.23], [-0.0, 7.22, 14.51], [1.28, 9.93, 14.51], [1.28, 9.03, 15.78], [-0.0, 8.12, 15.78], [0.0, 7.22, 17.08], [1.28, 9.92, 17.04], [1.28, 9.0, 18.37], [0.01, 8.14, 18.36], [0.05, 7.17, 19.69], [1.31, 9.94, 19.56], [-0.0, 14.25, 7.08], [-3.83, 6.38, 6.86], [1.28, 12.63, 8.08], [-0.0, 11.76, 8.1], [0.0, 10.83, 9.43], [-3.83, 6.32, 9.41], [1.28, 12.64, 10.68], [0.0, 11.73, 10.68], [5.11, 7.22, 11.95], [-3.83, 6.32, 11.95], [1.28, 12.64, 13.23], [-0.0, 11.73, 13.23], [-0.0, 10.83, 14.51], [-3.83, 6.32, 14.51], [1.28, 12.64, 15.78], [-0.0, 11.73, 15.78], [0.01, 10.82, 17.07], [-3.83, 6.31, 17.04], [1.27, 12.61, 18.34], [0.01, 11.73, 18.35], [0.06, 10.75, 19.71], [-3.83, 6.37, 19.56], [2.55, 7.03, 7.08], [3.83, 6.38, 6.86], [-1.28, 12.63, 8.08], [2.55, 4.53, 8.1], [-2.55, 10.83, 9.43], [3.83, 6.32, 9.41], [3.83, 5.42, 10.68], [2.55, 4.51, 10.68], [2.55, 7.22, 11.95], [3.83, 6.32, 11.95], [3.83, 5.42, 13.23], [2.55, 4.51, 13.23], [2.55, 3.61, 14.51], [3.83, 6.32, 14.51], [3.83, 5.42, 15.78], [2.55, 4.51, 15.78], [-2.55, 10.82, 17.03], [3.83, 6.31, 17.04], [-1.26, 12.6, 18.31], [2.55, 4.52, 18.34], [-2.59, 10.64, 19.37], [3.87, 6.33, 19.51], [2.55, 10.64, 7.08], [-1.28, 2.76, 6.86], [3.83, 9.02, 8.08], [2.55, 8.14, 8.1], [2.55, 7.22, 9.43], [-1.28, 2.71, 9.41], [3.83, 9.03, 10.68], [2.55, 8.12, 10.68], [2.55, 10.83, 11.95], [-1.28, 2.71, 11.95], [3.83, 9.03, 13.23], [2.55, 8.12, 13.23], [2.55, 7.22, 14.51], [-1.28, 2.71, 14.51], [3.83, 9.03, 15.78], [2.55, 8.12, 15.78], [2.54, 7.21, 17.07], [-1.27, 2.7, 17.04], [3.82, 8.99, 18.32], [2.55, 8.12, 18.37], [2.54, 7.13, 19.66], [-1.29, 2.73, 19.51], [1.48, 10.85, 40.91], [-3.0, 9.6, 41.13], [2.85, 5.81, 41.14], [0.18, 9.17, 41.02], [1.61, 7.57, 40.83], [-3.42, 7.6, 40.87], [0.14, 6.05, 40.85], [2.9, 9.35, 40.89], [-2.85, 5.58, 40.96], [1.35, 4.31, 40.7], [0.07, 0.26, 39.57], [0.14, 11.4, 39.41], [-1.27, 9.64, 39.53], [-0.32, 3.81, 39.28], [3.83, 5.79, 39.24], [-1.25, 5.77, 39.29], [-2.19, 7.74, 39.13], [-1.25, 1.92, 38.99], [2.46, 7.43, 38.85], [2.52, 4.05, 38.88], [-3.83, 7.33, 37.65], [0.16, 6.04, 37.6], [-0.3, 9.34, 37.61], [-2.62, 5.47, 37.58], [0.94, 11.21, 37.4], [0.92, 3.98, 37.43], [2.48, 9.74, 37.34], [-0.29, 13.09, 37.27], [0.17, 1.9, 37.28], [1.26, 7.85, 37.18], [2.48, 3.87, 35.98], [-2.71, 7.75, 35.92], [-1.27, 6.03, 35.89], [2.85, 7.43, 35.72], [-1.28, 2.18, 35.66], [-1.28, 9.4, 35.66], [-0.31, 4.14, 35.59], [3.81, 5.54, 35.42], [0.14, 11.04, 35.4], [0.06, 7.7, 35.33], [1.27, 3.74, 34.11], [2.39, 9.66, 34.03], [-2.27, 5.73, 34.03], [0.07, 1.85, 33.97], [-3.5, 7.59, 33.87], [1.62, 7.59, 33.87], [0.06, 13.33, 33.77], [-2.27, 9.46, 33.71], [2.39, 5.52, 33.71], [1.27, 11.45, 33.63], [0.06, 7.49, 32.41], [0.14, 4.15, 32.34], [-1.29, 2.42, 32.32], [-0.3, 11.04, 32.15], [-1.28, 5.79, 32.09], [3.82, 5.79, 32.08], [2.84, 7.75, 32.02], [-1.28, 9.15, 31.85], [-2.71, 7.42, 31.82], [-2.63, 4.08, 31.76], [1.27, 7.35, 30.53], [0.15, 13.27, 30.46], [-0.3, 2.11, 30.46], [2.48, 5.46, 30.39], [0.93, 3.98, 30.3], [0.92, 11.21, 30.3], [-2.63, 9.72, 30.2], [-0.3, 5.85, 30.14], [0.15, 9.14, 30.14], [-3.84, 7.84, 30.06], [-2.63, 3.87, 28.84], [2.4, 7.75, 28.77], [3.83, 6.03, 28.75], [-2.26, 7.43, 28.58], [-1.28, 9.4, 28.51], [-1.28, 2.18, 28.51], [-0.31, 11.36, 28.45], [-1.29, 5.54, 28.27], [0.14, 3.82, 28.25], [0.06, 0.47, 28.19], [1.27, 10.96, 26.96], [-2.72, 9.66, 26.89], [2.84, 5.73, 26.89], [0.07, 9.07, 26.82], [1.61, 7.59, 26.73], [-3.49, 7.59, 26.73], [0.06, 6.11, 26.63], [2.84, 9.46, 26.56], [-2.72, 5.52, 26.56], [1.27, 4.23, 26.49], [0.07, 0.29, 25.26], [0.14, 11.36, 25.19], [-1.29, 9.65, 25.22], [-0.31, 3.82, 24.96], [3.83, 5.79, 25.01], [-1.27, 5.77, 24.97], [-2.23, 7.74, 24.86], [-1.29, 1.92, 24.74], [2.39, 7.41, 24.6], [2.48, 4.09, 24.64], [-3.81, 7.32, 23.42], [0.15, 6.02, 23.25], [-0.28, 9.36, 23.31], [-2.62, 5.37, 23.3], [0.91, 11.19, 23.13], [0.93, 3.98, 23.14], [2.45, 9.69, 23.04], [-0.3, 13.11, 23.09], [0.17, 1.91, 23.01], [1.22, 7.84, 22.82], [2.51, 3.89, 21.83], [-2.7, 7.63, 21.69], [-1.32, 5.95, 21.67], [2.73, 7.58, 21.15], [-1.26, 2.13, 21.52], [-1.52, 9.31, 21.59], [-0.25, 4.13, 21.09], [3.67, 5.51, 21.44], [0.1, 11.32, 21.05], [-0.03, 7.79, 21.01]], "relaxed_positions_A": [[-2.55, 7.03, 7.08], [-1.28, 6.38, 6.86], [-1.28, 5.41, 8.08], [-2.55, 4.53, 8.1], [2.55, 10.83, 9.43], [-1.28, 6.32, 9.41], [-1.28, 5.42, 10.68], [-2.55, 4.51, 10.68], [-2.55, 7.22, 11.95], [-1.28, 6.32, 11.95], [-1.28, 5.42, 13.23], [-2.55, 4.51, 13.23], [-2.55, 3.61, 14.51], [-1.28, 6.32, 14.51], [-1.28, 5.42, 15.78], [-2.55, 4.51, 15.78], [2.55, 10.82, 17.03], [-1.27, 6.32, 17.06], [-1.27, 5.41, 18.36], [-2.56, 4.53, 18.35], [2.52, 10.64, 19.32], [-1.31, 6.36, 19.57], [-2.55, 10.64, 7.08], [-1.28, 9.99, 6.86], [-1.28, 9.02, 8.08], [-2.55, 8.14, 8.1], [-2.55, 7.22, 9.43], [-1.28, 9.93, 9.41], [-1.28, 9.03, 10.68], [-2.55, 8.12, 10.68], [-2.55, 10.83, 11.95], [-1.28, 9.93, 11.95], [-1.28, 9.03, 13.23], [-2.55, 8.12, 13.23], [-2.55, 7.22, 14.51], [-1.28, 9.93, 14.51], [-1.28, 9.03, 15.78], [-2.55, 8.12, 15.78], [-2.54, 7.21, 17.03], [-1.27, 9.93, 17.06], [-1.25, 9.02, 18.35], [-2.55, 8.15, 18.35], [-2.58, 7.07, 19.36], [-1.3, 9.98, 19.57], [-0.0, 3.42, 7.08], [1.28, 2.76, 6.86], [-3.83, 9.02, 8.08], [-0.0, 0.92, 8.1], [0.0, 14.44, 9.43], [1.28, 2.71, 9.41], [-3.83, 9.03, 10.68], [0.0, 0.9, 10.68], [0.0, 3.61, 11.95], [1.28, 2.71, 11.95], [-3.83, 9.03, 13.23], [0.0, 0.9, 13.23], [5.11, 7.22, 14.51], [1.28, 2.71, 14.51], [1.28, 1.81, 15.78], [0.0, 0.9, 15.78], [0.0, 14.43, 17.02], [1.27, 2.71, 17.05], [1.28, 1.83, 18.37], [0.01, 0.93, 18.34], [0.04, 14.26, 19.31], [1.27, 2.75, 19.61], [-0.0, 7.03, 7.08], [1.28, 6.38, 6.86], [1.28, 5.41, 8.08], [-0.0, 4.53, 8.1], [0.0, 3.61, 9.43], [1.28, 6.32, 9.41], [1.28, 5.42, 10.68], [0.0, 4.51, 10.68], [0.0, 7.22, 11.95], [1.28, 6.32, 11.95], [1.28, 5.42, 13.23], [0.0, 4.51, 13.23], [0.0, 3.61, 14.51], [1.28, 6.32, 14.51], [1.28, 5.42, 15.78], [0.0, 4.51, 15.78], [0.0, 3.62, 17.08], [1.28, 6.32, 17.06], [1.27, 5.45, 18.39], [-0.0, 4.54, 18.38], [0.0, 3.6, 19.67], [1.3, 6.32, 19.6], [-0.0, 10.64, 7.08], [1.28, 9.99, 6.86], [1.28, 9.02, 8.08], [-0.0, 8.14, 8.1], [0.0, 7.22, 9.43], [1.28, 9.93, 9.41], [1.28, 9.03, 10.68], [0.0, 8.12, 10.68], [0.0, 10.83, 11.95], [1.28, 9.93, 11.95], [1.28, 9.03, 13.23], [0.0, 8.12, 13.23], [0.0, 7.22, 14.51], [1.28, 9.93, 14.51], [1.28, 9.03, 15.78], [0.0, 8.12, 15.78], [0.01, 7.23, 17.08], [1.28, 9.92, 17.05], [1.29, 9.0, 18.39], [0.01, 8.14, 18.38], [0.05, 7.18, 19.69], [1.33, 9.94, 19.6], [-0.0, 14.25, 7.08], [-3.83, 6.38, 6.86], [1.28, 12.63, 8.08], [-0.0, 11.76, 8.1], [0.0, 10.83, 9.43], [-3.83, 6.32, 9.41], [1.28, 12.64, 10.68], [0.0, 11.73, 10.68], [5.11, 7.22, 11.95], [-3.83, 6.32, 11.95], [1.28, 12.64, 13.23], [0.0, 11.73, 13.23], [0.0, 10.83, 14.51], [-3.83, 6.32, 14.51], [1.28, 12.64, 15.78], [0.0, 11.73, 15.78], [0.02, 10.82, 17.07], [-3.83, 6.32, 17.05], [1.26, 12.61, 18.35], [0.01, 11.72, 18.37], [0.07, 10.76, 19.71], [-3.83, 6.37, 19.57], [2.55, 7.03, 7.08], [3.83, 6.38, 6.86], [-1.28, 12.63, 8.08], [2.55, 4.53, 8.1], [-2.55, 10.83, 9.43], [3.83, 6.32, 9.41], [3.83, 5.42, 10.68], [2.55, 4.51, 10.68], [2.55, 7.22, 11.95], [3.83, 6.32, 11.95], [3.83, 5.42, 13.23], [2.55, 4.51, 13.23], [2.55, 3.61, 14.51], [3.83, 6.32, 14.51], [3.83, 5.42, 15.78], [2.55, 4.51, 15.78], [-2.55, 10.82, 17.04], [3.83, 6.31, 17.05], [-1.26, 12.6, 18.32], [2.55, 4.53, 18.35], [-2.59, 10.66, 19.36], [3.87, 6.35, 19.52], [2.55, 10.64, 7.08], [-1.28, 2.76, 6.86], [3.83, 9.02, 8.08], [2.55, 8.14, 8.1], [2.55, 7.22, 9.43], [-1.28, 2.71, 9.41], [3.83, 9.03, 10.68], [2.55, 8.12, 10.68], [2.55, 10.83, 11.95], [-1.28, 2.71, 11.95], [3.83, 9.03, 13.23], [2.55, 8.12, 13.23], [2.55, 7.22, 14.51], [-1.28, 2.71, 14.51], [3.83, 9.03, 15.78], [2.55, 8.12, 15.78], [2.55, 7.22, 17.07], [-1.28, 2.7, 17.05], [3.83, 9.0, 18.33], [2.57, 8.12, 18.37], [2.54, 7.14, 19.65], [-1.28, 2.74, 19.53], [1.45, 10.85, 40.93], [-3.03, 9.6, 41.15], [2.81, 5.81, 41.16], [0.15, 9.17, 41.05], [1.57, 7.56, 40.85], [-3.45, 7.6, 40.89], [0.11, 6.04, 40.87], [2.87, 9.35, 40.91], [-2.88, 5.58, 40.98], [1.31, 4.31, 40.72], [0.04, 0.26, 39.6], [0.11, 11.4, 39.43], [-1.31, 9.64, 39.55], [-0.35, 3.81, 39.3], [3.8, 5.79, 39.26], [-1.29, 5.77, 39.31], [-2.22, 7.73, 39.15], [-1.28, 1.92, 39.01], [2.43, 7.43, 38.87], [2.49, 4.05, 38.9], [-3.86, 7.33, 37.67], [0.12, 6.04, 37.62], [-0.33, 9.34, 37.63], [-2.65, 5.46, 37.6], [0.9, 11.21, 37.42], [0.89, 3.98, 37.45], [2.45, 9.74, 37.36], [-0.32, 13.08, 37.29], [0.13, 1.9, 37.3], [1.22, 7.85, 37.2], [2.44, 3.87, 36.0], [-2.74, 7.75, 35.94], [-1.31, 6.03, 35.91], [2.82, 7.43, 35.74], [-1.32, 2.17, 35.68], [-1.32, 9.39, 35.68], [-0.34, 4.14, 35.61], [3.78, 5.54, 35.44], [0.11, 11.04, 35.42], [0.03, 7.69, 35.35], [1.24, 3.73, 34.13], [2.35, 9.65, 34.05], [-2.3, 5.72, 34.05], [0.03, 1.85, 33.99], [-3.53, 7.59, 33.89], [1.58, 7.59, 33.89], [0.03, 13.33, 33.79], [-2.3, 9.46, 33.73], [2.35, 5.52, 33.73], [1.24, 11.44, 33.65], [0.03, 7.48, 32.43], [0.11, 4.15, 32.37], [-1.32, 2.42, 32.34], [-0.34, 11.04, 32.17], [-1.32, 5.78, 32.11], [3.79, 5.78, 32.1], [2.81, 7.75, 32.04], [-1.31, 9.15, 31.87], [-2.74, 7.42, 31.84], [-2.66, 4.08, 31.78], [1.23, 7.34, 30.56], [0.12, 13.27, 30.48], [-0.33, 2.11, 30.48], [2.44, 5.46, 30.41], [0.9, 3.98, 30.32], [0.89, 11.2, 30.32], [-2.67, 9.72, 30.22], [-0.34, 5.84, 30.16], [0.12, 9.13, 30.16], [-3.87, 7.83, 30.08], [-2.66, 3.87, 28.86], [2.36, 7.75, 28.79], [3.8, 6.03, 28.77], [-2.29, 7.43, 28.6], [-1.32, 9.39, 28.53], [-1.32, 2.17, 28.53], [-0.34, 11.36, 28.47], [-1.33, 5.54, 28.29], [0.11, 3.81, 28.27], [0.03, 0.47, 28.21], [1.24, 10.95, 26.99], [-2.75, 9.65, 26.91], [2.81, 5.72, 26.91], [0.03, 9.07, 26.84], [1.57, 7.59, 26.75], [-3.52, 7.59, 26.75], [0.03, 6.11, 26.65], [2.8, 9.46, 26.58], [-2.75, 5.52, 26.58], [1.24, 4.22, 26.51], [0.03, 0.27, 25.31], [0.12, 11.35, 25.21], [-1.32, 9.65, 25.21], [-0.34, 3.82, 25.0], [3.79, 5.78, 25.01], [-1.3, 5.78, 24.97], [-2.27, 7.74, 24.92], [-1.32, 1.92, 24.75], [2.35, 7.42, 24.63], [2.42, 4.09, 24.68], [-3.85, 7.32, 23.45], [0.12, 6.03, 23.28], [-0.29, 9.35, 23.33], [-2.65, 5.37, 23.32], [0.89, 11.19, 23.11], [0.89, 3.99, 23.14], [2.44, 9.69, 23.07], [-0.33, 13.1, 23.11], [0.13, 1.91, 23.05], [1.21, 7.84, 22.8], [2.54, 3.9, 21.94], [-2.69, 7.65, 21.79], [-1.35, 5.95, 21.67], [2.73, 7.59, 21.19], [-1.28, 2.15, 21.53], [-1.52, 9.31, 21.57], [-0.25, 4.13, 21.14], [3.64, 5.52, 21.43], [0.09, 11.34, 21.07], [-0.04, 7.78, 21.05]], "largest_force_eV_per_A": 0.247}, "run_times": ["structure search with the learned potential PET-MAD and D3 (296 atoms): 1,693 s on 16 vCPUs (AMD EPYC).", "r²SCAN+rVV10 potentials and edges of a bulk crystal in our DFT code, 2 runs (2 to 40 atoms): 5 to 42 s each on 16 vCPUs (AMD EPYC, Intel Xeon).", "HSE06 band edges of a bulk crystal in our DFT code (2 atoms): 6 s on 16 vCPUs (AMD EPYC).", "HSE06 band edges of a bulk crystal in our DFT code (40 atoms): 15 s on 60 vCPUs (AMD EPYC).", "r²SCAN+rVV10 relaxation of a slab in our DFT code, 6 runs (120 to 296 atoms): 65 to 1,522 s each on 16 vCPUs (AMD EPYC, Intel Xeon).", "r²SCAN+rVV10 single point of a slab in our DFT code, 2 runs (296 atoms): 231 to 283 s each on 60 vCPUs (AMD EPYC, Intel Xeon).", "r²SCAN+rVV10 single point of a slab in our DFT code, 3 runs (120 to 176 atoms): 110 to 146 s each on 16 vCPUs (AMD EPYC)."]}